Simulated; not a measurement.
{"material": "P2₁/c La₂SiO₅(100) on Pbca HfO₂(010)", "family": "junctions of semiconductors and insulators", "design": {"substrate": "HfO2 Pbca", "film": "La2SiO5", "fit": 1}, "method": "One abrupt interface between two stoichiometric slabs in vacuum, at 0 K, with the film strained to the substrate. Indices are on the axes of each space group's standard setting. Each crystal was relaxed beforehand in r²SCAN+rVV10 in VASP. The learned potential PET-MAD ranked its faces and endings, and with D3 chose the arrangement, and but for magnetic metals and some other magnets set the film's thinning and inner displacements and each slab's far face, which DFT holds as they are. r²SCAN+rVV10 in our DFT code (PAW, 480 eV, dipole correction) relaxed up to 6 Å on each side of the interface, and the same atoms of each slab alone, for up to three pairs of endings. The values are those of the pair with the highest work of separation less the cost of its two cuts, which is the potential's less what the bare slabs gain in DFT. Band edges are those of the unstrained bulk crystals in HSE06, plus any spin–orbit shift from r²SCAN in VASP, lined up by the atoms' potentials in each slab's middle, and followed to the interface along any field there.", "check_against_measurements": {"summary": "The valence offsets were compared with published measurements on 103 pairs, whatever face was measured, and the conduction offsets on 40, many of them derived from measured gaps. They were 0.91 and 0.93 eV off (root mean square). Half of the valence offsets were within 0.38 eV, but 19 missed by over 1 eV, and the worst by 3.9 eV. Sorted afterwards, those with a face that is said to be made neutral by a partly filled plane, or with a warning of a field, did no better than predicting no change, and those with a gap of over 6 eV were about 1.2 eV off. The work and the dipole are unchecked. About a fifth of the library was added after this comparison: most of its magnets, ordered alloys and semimetals, every crystal of over 24 atoms, and those with Pr, Nd or a noble gas.", "properties": {"valence offset": {"bar": "missed, with a mean error in a change of 0.92 eV, against a bar of 0.35 and 1.76 for predicting no change", "least_change_taken_as_resolved": "0.95 eV"}, "conduction offset": {"bar": "missed, with a mean error in a change of 0.70 eV, against a bar of 0.35 and 1.42 for predicting no change", "least_change_taken_as_resolved": "0.95 eV"}}}, "warnings": ["Only those faces of La₂SiO₅ that have small cells were tried, so it may have one of lower energy.", "Nothing tests how far the two crystals would react in time, or whether this interface could be grown. Other faces, endings or oxygen contents can give very different values."], "caution": "Some of these results are doubtful; see the notes after them.", "substrate": {"formula": "HfO2", "space_group": "Pbca", "lattice_lengths_A": [5.037, 9.968, 5.214], "face": "(010)", "cells_in_the_ending": 1, "outer_planes_before_relaxing": "O₂, Hf₂ at 0.9 Å, O₂ at 1.8 Å, O₂ at 2.3 Å", "on_the_relaxed_bare_face": "each element's outermost atom lies at a depth of 0.0 Å for O and 1.0 Å for Hf", "hse06_gap_eV": 6.01, "r2scan_rvv10_gap_without_spin_orbit_coupling_eV": 4.88, "spin_orbit_coupling_included": true, "bare_ionisation_energy_eV": 8.65, "bare_electron_affinity_eV": 2.64}, "film": {"formula": "La2SiO5", "space_group": "P2_1/c", "lattice_lengths_A": [9.279, 7.502, 7.012], "face": "(100)", "cells_in_the_ending": 1, "outer_planes_before_relaxing": "La₂O₂, O₂ at 0.4 Å, Si₂O₂ at 1.0 Å, O₄ at 2.6 Å", "on_the_relaxed_bare_face": "each element's outermost atom lies at a depth of 0.0 Å for O, 0.1 Å for La and 0.7 Å for Si", "note": "The lattice lengths are the unstrained crystal's, and the bare levels the strained film's.", "hse06_gap_eV": 6.24, "r2scan_rvv10_gap_without_spin_orbit_coupling_eV": 5.07, "spin_orbit_coupling_included": true, "bare_ionisation_energy_eV": 6.14, "bare_electron_affinity_eV": -0.1}, "fit": "1 cell of La₂SiO₅(100) on 2 of HfO₂(010), with [010] along [10-1], in 52.5 Å² and 192 atoms; the film is strained by +3.8% and −3.8% in the plane and +0.2% along its normal", "values": {"valence_offset_eV": -0.11, "conduction_offset_eV": 0.12, "work_of_separation_J_per_m2": 1.89, "shortest_distance_across_A": 2.07, "interface_dipole_eV": -2.62, "alignment": "between types I and II, as the two valence edges are nearly level"}, "standard_errors": {}, "definitions": {"valence_offset_eV": "The film's valence edge less the substrate's.", "conduction_offset_eV": "The film's conduction edge less the substrate's.", "work_of_separation_J_per_m2": "The energy to part the interface into two relaxed slabs, with the film still strained.", "shortest_distance_across_A": "The shortest distance between an atom of the substrate and one of the film.", "interface_dipole_eV": "How far joining raises the film's levels against the substrate's, from where a common vacuum level puts them."}, "search": ["the learned potential PET-MAD, with D3's dispersion, relaxed 32 placings, and has a work of separation of 1.97 J/m² for this one", "HfO₂ ends, before relaxing and in one cell of its face, in O₂, Hf₂ at 0.9 Å, O₂ at 1.8 Å, O₂ at 2.3 Å", "La₂SiO₅ ends, before relaxing and in one cell of its face, in La₂O₂, O₂ at 0.4 Å, Si₂O₂ at 1.0 Å, O₄ at 2.6 Å"], "other_endings": [], "bonding": "shortest distance across 2.07 Å (O–Hf, the film's atom first); contacts within 1.17 times their covalent radii and 0.7 Å of both atoms' shortest: O–Hf 5.7 per nm² at 2.07–2.15 Å, La–O 7.6 per nm² at 2.35–2.40 Å", "structure": {"cell_A": [[5.037, 5.214, 0.0], [-5.037, 5.214, 0.0], [0.0, 0.0, 60.48]], "symbols": "O O Hf Hf O O O O Hf Hf O O O O Hf Hf O O O O Hf Hf O O O O Hf Hf O O O O Hf Hf O O O O Hf Hf O O O O Hf Hf O O O O Hf Hf O O O O Hf Hf O O O O Hf Hf O O O O Hf Hf O O O O Hf Hf O O O O Hf Hf O O O O Hf Hf O O O O Hf Hf O O O O La La O O Si Si O O O O O O La La La La O O O O O O Si Si O O La La O O O O La La O O Si Si O O O O O O La La La La O O O O O O Si Si O O La La O O O O La La O O Si Si O O O O O O La La La La O O O O O O Si Si O O La La O O", "substrate_atoms": 96, "positions_from_the_learned_potential_A": [[-0.46, 9.62, 7.64], [2.06, 3.42, 7.64], [-1.35, 8.16, 8.65], [1.17, 4.88, 8.64], [-2.55, 6.41, 9.45], [-0.03, 1.41, 9.45], [2.56, 3.92, 10.07], [0.04, 9.11, 10.07], [1.27, 2.38, 10.9], [-1.25, 5.45, 10.9], [0.63, 0.66, 11.84], [-1.88, 7.16, 11.85], [3.17, 4.57, 12.66], [0.65, 3.25, 12.66], [-1.23, 8.0, 13.6], [1.29, 5.03, 13.6], [-0.01, 6.46, 14.51], [-2.53, 6.58, 14.51], [0.01, 3.97, 14.98], [2.53, 3.85, 14.98], [1.23, 2.42, 15.9], [-1.29, 5.4, 15.9], [-3.18, 5.86, 16.83], [-0.66, 7.18, 16.83], [4.37, 4.57, 17.65], [1.86, 3.25, 17.65], [-1.29, 8.0, 18.58], [1.23, 5.03, 18.58], [-2.51, 6.46, 19.5], [0.01, 1.36, 19.5], [2.51, 3.97, 19.97], [-0.01, 9.06, 19.97], [1.29, 2.42, 20.88], [-1.23, 5.4, 20.88], [-4.38, 5.86, 21.82], [-1.87, 7.17, 21.83], [3.18, 4.57, 22.64], [0.65, 3.26, 22.67], [-1.22, 8.01, 23.57], [1.3, 5.05, 23.6], [0.0, 6.5, 24.48], [-2.51, 6.51, 24.45], [-0.03, 4.03, 25.0], [2.53, 3.8, 24.97], [1.16, 2.37, 25.64], [-1.33, 5.51, 25.95], [-2.97, 6.37, 26.97], [-0.4, 7.01, 26.89], [-0.46, 4.41, 7.64], [-2.98, 3.42, 7.64], [-1.35, 2.94, 8.65], [-3.86, 4.88, 8.64], [2.49, 6.41, 9.45], [-0.03, 6.62, 9.45], [-2.48, 3.92, 10.07], [0.04, 3.9, 10.07], [1.27, 7.59, 10.9], [3.79, 5.45, 10.9], [0.63, 5.87, 11.84], [3.15, 7.16, 11.85], [-1.86, 4.57, 12.66], [0.65, 8.46, 12.66], [-1.23, 2.79, 13.6], [-3.75, 5.03, 13.6], [-0.01, 1.24, 14.51], [2.51, 6.58, 14.51], [0.01, 9.19, 14.98], [-2.51, 3.85, 14.98], [1.23, 7.64, 15.9], [3.75, 5.4, 15.9], [1.86, 5.86, 16.83], [-0.66, 1.96, 16.83], [-0.66, 4.57, 17.65], [1.86, 8.47, 17.65], [-1.29, 2.79, 18.58], [-3.81, 5.03, 18.58], [2.53, 6.46, 19.5], [0.01, 6.58, 19.5], [-2.53, 3.97, 19.97], [-0.01, 3.85, 19.97], [1.29, 7.64, 20.88], [3.81, 5.4, 20.88], [0.65, 5.86, 21.84], [-1.87, 1.96, 21.83], [-1.9, 4.55, 22.62], [0.64, 8.46, 22.64], [-1.26, 2.83, 23.56], [-3.77, 4.99, 23.56], [-0.01, 1.24, 24.42], [2.56, 6.57, 24.49], [0.0, 9.19, 25.03], [-2.53, 3.88, 25.01], [1.28, 7.6, 25.87], [3.74, 5.4, 26.01], [1.92, 5.76, 26.74], [-0.46, 1.86, 26.84], [-0.24, 5.21, 52.8], [2.0, 2.39, 52.84], [1.3, 6.97, 52.77], [0.34, 0.74, 52.78], [2.82, 5.09, 52.73], [-2.9, 4.39, 52.76], [-1.39, 4.29, 52.16], [2.89, 3.54, 52.17], [-0.51, 8.49, 52.14], [-1.15, 2.63, 52.15], [-1.36, 4.64, 50.52], [2.53, 3.49, 50.53], [1.42, 7.03, 50.52], [0.26, 0.61, 50.53], [-0.16, 8.79, 49.67], [-1.43, 2.27, 49.67], [0.84, 5.04, 49.36], [-2.85, 6.44, 49.34], [-0.69, 6.79, 48.48], [0.54, 2.83, 48.48], [-3.11, 3.93, 48.44], [3.31, 5.35, 48.47], [1.25, 5.27, 46.92], [-3.13, 5.99, 46.89], [-2.96, 4.34, 46.87], [2.9, 5.21, 46.89], [3.22, 3.7, 46.33], [-1.45, 4.1, 46.31], [-0.68, 6.53, 46.07], [0.78, 2.87, 46.08], [1.06, 8.75, 45.91], [3.59, 6.31, 45.95], [-2.4, 7.33, 44.29], [0.11, 4.55, 44.25], [-0.66, 9.56, 44.13], [-2.12, 2.79, 44.11], [0.47, 7.17, 43.87], [0.11, 1.55, 43.89], [-3.42, 6.52, 43.33], [0.79, 5.66, 43.31], [2.44, 5.6, 43.28], [-3.25, 4.88, 43.31], [-3.31, 6.93, 41.74], [0.39, 5.52, 41.72], [-0.65, 9.3, 41.72], [-1.92, 2.81, 41.71], [2.78, 5.77, 40.82], [-3.5, 4.47, 40.84], [-1.22, 7.3, 40.57], [0.04, 3.38, 40.54], [2.22, 3.77, 39.67], [-1.55, 5.05, 39.67], [-0.16, 0.92, 39.65], [1.18, 7.55, 39.67], [-0.87, 7.47, 38.11], [-0.22, 2.98, 38.08], [-0.05, 1.33, 38.06], [0.77, 7.41, 38.08], [1.09, 5.9, 37.52], [-3.57, 6.31, 37.49], [2.22, 3.52, 37.26], [-1.35, 5.07, 37.27], [3.97, 5.74, 37.1], [1.46, 8.52, 37.14], [0.51, 4.32, 35.48], [-2.02, 6.76, 35.44], [2.25, 6.54, 35.32], [-4.25, 4.99, 35.3], [3.38, 4.15, 35.06], [-2.02, 3.75, 35.08], [-0.51, 3.51, 34.52], [-1.33, 7.86, 34.5], [0.31, 7.8, 34.47], [-0.34, 1.87, 34.5], [-0.44, 3.88, 32.93], [-1.66, 7.77, 32.89], [2.22, 6.43, 32.91], [-4.03, 4.92, 32.91], [0.64, 8.02, 31.91], [-0.64, 1.42, 32.09], [1.73, 4.19, 31.77], [-2.01, 5.63, 31.74], [0.27, 5.77, 31.05], [1.34, 1.94, 31.11], [-1.37, 2.59, 29.78], [3.96, 4.88, 30.57], [1.96, 3.87, 29.22], [-2.93, 4.67, 29.8], [-2.1, 3.66, 28.78], [3.6, 3.9, 29.25], [-0.79, 7.72, 29.76], [-1.04, 4.52, 27.85], [0.69, 6.03, 28.71], [0.67, 1.33, 28.86], [1.84, 8.2, 27.79], [4.22, 4.63, 27.93]], "relaxed_positions_A": [[-0.46, 9.62, 7.64], [2.06, 3.42, 7.64], [-1.35, 8.16, 8.65], [1.17, 4.88, 8.64], [-2.55, 6.41, 9.45], [-0.03, 1.41, 9.45], [2.56, 3.92, 10.07], [0.04, 9.11, 10.07], [1.27, 2.38, 10.9], [-1.25, 5.45, 10.9], [0.63, 0.66, 11.84], [-1.88, 7.16, 11.85], [3.17, 4.57, 12.66], [0.65, 3.25, 12.66], [-1.23, 8.0, 13.6], [1.29, 5.03, 13.6], [-0.01, 6.46, 14.51], [-2.53, 6.58, 14.51], [0.01, 3.97, 14.98], [2.53, 3.85, 14.98], [1.23, 2.42, 15.9], [-1.29, 5.4, 15.9], [-3.18, 5.86, 16.83], [-0.66, 7.18, 16.83], [4.37, 4.57, 17.65], [1.86, 3.25, 17.65], [-1.29, 8.0, 18.58], [1.23, 5.03, 18.58], [-2.51, 6.46, 19.5], [0.01, 1.36, 19.5], [2.51, 3.97, 19.97], [-0.01, 9.06, 19.97], [1.29, 2.42, 20.88], [-1.23, 5.4, 20.88], [-4.37, 5.85, 21.8], [-1.85, 7.18, 21.82], [3.19, 4.57, 22.64], [0.67, 3.26, 22.66], [-1.22, 8.01, 23.57], [1.3, 5.06, 23.6], [0.0, 6.49, 24.46], [-2.51, 6.51, 24.44], [-0.02, 4.03, 24.98], [2.54, 3.8, 24.96], [1.16, 2.37, 25.63], [-1.33, 5.51, 25.95], [-2.99, 6.36, 26.95], [-0.42, 7.02, 26.87], [-0.46, 4.41, 7.64], [-2.98, 3.42, 7.64], [-1.35, 2.94, 8.65], [-3.86, 4.88, 8.64], [2.49, 6.41, 9.45], [-0.03, 6.62, 9.45], [-2.48, 3.92, 10.07], [0.04, 3.9, 10.07], [1.27, 7.59, 10.9], [3.79, 5.45, 10.9], [0.63, 5.87, 11.84], [3.15, 7.16, 11.85], [-1.86, 4.57, 12.66], [0.65, 8.46, 12.66], [-1.23, 2.79, 13.6], [-3.75, 5.03, 13.6], [-0.01, 1.24, 14.51], [2.51, 6.58, 14.51], [0.01, 9.19, 14.98], [-2.51, 3.85, 14.98], [1.23, 7.64, 15.9], [3.75, 5.4, 15.9], [1.86, 5.86, 16.83], [-0.66, 1.96, 16.83], [-0.66, 4.57, 17.65], [1.86, 8.47, 17.65], [-1.29, 2.79, 18.58], [-3.81, 5.03, 18.58], [2.53, 6.46, 19.5], [0.01, 6.58, 19.5], [-2.53, 3.97, 19.97], [-0.01, 3.85, 19.97], [1.29, 7.64, 20.88], [3.81, 5.4, 20.88], [0.67, 5.85, 21.82], [-1.86, 1.97, 21.81], [-1.89, 4.56, 22.61], [0.66, 8.46, 22.64], [-1.26, 2.83, 23.56], [-3.77, 4.99, 23.56], [-0.01, 1.24, 24.41], [2.56, 6.58, 24.47], [0.01, 9.19, 25.02], [-2.53, 3.88, 25.0], [1.28, 7.6, 25.87], [3.74, 5.4, 26.01], [1.9, 5.75, 26.71], [-0.47, 1.88, 26.81], [-0.24, 5.21, 52.81], [1.99, 2.38, 52.85], [1.29, 6.96, 52.78], [0.33, 0.73, 52.79], [2.81, 5.08, 52.74], [-2.91, 4.39, 52.78], [-1.39, 4.28, 52.17], [2.88, 3.54, 52.18], [-0.51, 8.49, 52.15], [-1.16, 2.63, 52.16], [-1.36, 4.63, 50.53], [2.52, 3.49, 50.54], [1.42, 7.03, 50.53], [0.26, 0.6, 50.54], [-0.17, 8.79, 49.68], [-1.43, 2.27, 49.68], [0.83, 5.04, 49.38], [-2.86, 6.44, 49.35], [-0.7, 6.78, 48.49], [0.54, 2.83, 48.49], [-3.12, 3.93, 48.45], [3.3, 5.35, 48.48], [1.25, 5.27, 46.93], [-3.13, 5.99, 46.9], [-2.97, 4.34, 46.88], [2.89, 5.2, 46.9], [3.21, 3.7, 46.34], [-1.45, 4.1, 46.32], [-0.69, 6.52, 46.08], [0.77, 2.87, 46.1], [1.05, 8.75, 45.93], [3.58, 6.31, 45.96], [-2.4, 7.32, 44.3], [0.1, 4.55, 44.26], [-0.66, 9.55, 44.14], [-2.13, 2.78, 44.13], [0.47, 7.16, 43.88], [0.1, 1.55, 43.91], [-3.42, 6.52, 43.34], [0.79, 5.66, 43.32], [2.43, 5.6, 43.29], [-3.26, 4.87, 43.32], [-3.32, 6.93, 41.75], [0.38, 5.52, 41.73], [-0.66, 9.3, 41.73], [-1.93, 2.8, 41.73], [2.78, 5.76, 40.84], [-3.51, 4.47, 40.86], [-1.22, 7.3, 40.58], [0.03, 3.38, 40.56], [2.22, 3.77, 39.68], [-1.56, 5.05, 39.68], [-0.17, 0.92, 39.66], [1.17, 7.55, 39.68], [-0.88, 7.47, 38.12], [-0.22, 2.98, 38.09], [-0.06, 1.33, 38.07], [0.77, 7.41, 38.09], [1.09, 5.9, 37.53], [-3.58, 6.3, 37.51], [2.22, 3.51, 37.27], [-1.36, 5.07, 37.29], [3.96, 5.74, 37.12], [1.45, 8.51, 37.15], [0.5, 4.31, 35.49], [-2.03, 6.75, 35.45], [2.25, 6.54, 35.33], [-4.26, 4.99, 35.32], [3.37, 4.15, 35.07], [-2.03, 3.75, 35.1], [-0.52, 3.51, 34.53], [-1.34, 7.86, 34.51], [0.31, 7.8, 34.48], [-0.35, 1.86, 34.51], [-0.45, 3.88, 32.93], [-1.67, 7.77, 32.9], [2.21, 6.42, 32.9], [-4.03, 4.92, 32.9], [0.64, 8.01, 31.94], [-0.63, 1.41, 32.12], [1.72, 4.2, 31.76], [-2.03, 5.63, 31.74], [0.26, 5.76, 31.04], [1.34, 1.94, 31.09], [-1.39, 2.58, 29.77], [3.95, 4.9, 30.55], [1.96, 3.87, 29.2], [-2.94, 4.68, 29.78], [-2.11, 3.66, 28.77], [3.6, 3.91, 29.24], [-0.79, 7.73, 29.75], [-1.05, 4.52, 27.84], [0.69, 6.05, 28.7], [0.66, 1.33, 28.86], [1.84, 8.2, 27.77], [4.22, 4.63, 27.91]], "largest_force_eV_per_A": 0.042}, "notes_on_the_results": {"warnings": ["The joined cell has rearranged, moving an atom of O in La₂SiO₅ by 1.5 Å, and another search could end elsewhere."]}, "run_times": ["structure search with the learned potential PET-MAD and D3 (192 atoms): 431 s on 16 vCPUs (AMD EPYC).", "r²SCAN+rVV10 potentials and edges of a bulk crystal in our DFT code, 2 runs (24 to 32 atoms): 12 to 19 s each on 16 vCPUs (Intel Xeon).", "HSE06 band edges of a bulk crystal in our DFT code, 2 runs (24 to 32 atoms): 12 to 25 s each on 60 vCPUs (AMD EPYC).", "r²SCAN+rVV10 relaxation of a slab in our DFT code, 3 runs (96 to 192 atoms): 131 to 497 s each on 16 vCPUs (Intel Xeon).", "r²SCAN+rVV10 single point of a slab in our DFT code, 3 runs (96 to 192 atoms): 133 to 750 s each on 16 vCPUs (Intel Xeon)."]}